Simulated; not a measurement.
{"formula": "Ti4Ru7Ge6", "space_group": "Im-3m", "property": "Bader charges", "method": {"name": "r²SCAN, with Bader's analysis of the density", "program": "our DFT code", "known_error": "In our tests on over 100 crystals, our DFT code's and VASP's mean charges of an element differed by 0.01 e in the median, and by about 0.3 e at most, in perchlorates, where our DFT code's match a calculation with all the electrons."}, "notes": ["Sites are numbered by element in the order of the structure's list, and are given only where an element's atoms differ by 0.05 e or more.", "A Bader charge is not an oxidation state: in a salt it's usually smaller, and in an alloy it also counts how the atoms share the space.", "Our own script averages the atoms' charges, and gives any maximum of the density on a bond between two like atoms of a non-metal or metalloid to those atoms.", "Electrons between the atoms, as in an electride, count as an atom's unless the density has a maximum there."], "caution": "The crystal's structure or ground state is in some doubt; see the notes after the results.", "structure": {"cell": {"a": 7.958}, "sites": [["Ti", "8c", 0.25, 0.25, 0.25], ["Ru", "2a", 0, 0, 0], ["Ru", "12d", 0.25, 0, 0.5], ["Ge", "12e", 0.3056, 0, 0]], "relaxed_in": "r²SCAN", "starting_structure": "a guess, made by putting other elements into a known structure and scaling its cell"}, "values": {"mean_charges_e": {"Ti": 1.52, "Ru": -0.65, "Ge": -0.26}, "charges_of_unlike_sites_e": {"Ru1": -0.73, "Ru2": -0.63}, "mean_basin_volumes_Å3": {"Ti": 10.1, "Ru": 17.0, "Ge": 15.5}}, "ground_state": {"method": "r²SCAN", "program": "our DFT code", "energy_above_hull_meV_per_atom": 162, "magnetic_order": "none"}, "notes_on_the_results": {"notes": ["The remaining notes are on the crystal's structure and ground state.", "The ground state's bands, in r²SCAN, touch or overlap only slightly, and that functional can close a real gap."]}, "run_times": {"this_property": ["Our DFT code, r²SCAN single point with Bader charges (17 atoms, 7×7×7 k-mesh): 50 s on 4 vCPUs (Intel Xeon)."]}}